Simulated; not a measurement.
{"property": "nucleation of a metal on a surface: a small cluster, flat against heaped", "metal": "Sb", "atoms": 3, "substrate": "Si(111), with one H on each top Si atom", "series": ["Sb clusters on Si(111), with one H on each top Si atom, by the number of atoms", "Clusters of 3 atoms on Si(111), with one H on each top Si atom, by the metal", "Clusters of 3 Sb atoms, by the substrate"], "slab": "The slab was cut from the bulk crystal, with 3 bilayers and an H-capped back. The lowest bilayer and its H are held. Its cell has 72 atoms.", "method": "Plane-wave PAW DFT, with a dipole correction, a 2×2 k-mesh and 0.03 eV of Gaussian smearing, from which the energies are extrapolated to none. r²SCAN+rVV10 (cutoff 510 eV) chose the structures. PBEsol (510 eV) and rev-vdW-DF2 (510 eV) relaxed those again wherever they give a value, with no wider search. All are on r²SCAN+rVV10's lattice. In the DFT code each final energy had a search for lower electronic states with collinear spins, which doesn't try every magnetic order. There is no spin–orbit, zero-point or thermal term, and no vibrations were calculated. The free atom is in each method's lowest state, which needn't be the real atom's.", "search": "The learned potentials PET-MAD-S v1.6.0 and PET-OMat-S v1.0.0 (with D3) and a third one relaxed 370 random, grown and altered starts, and any that split or came within 4.3 Å of its periodic image was dropped. r²SCAN+rVV10 at 450 eV on a 1×1 k-mesh shifted off Γ began to relax 20 of their low structures, and went on with 9, of which 5 had the full settings. A potential also chose some of the relaxations' steps, but every structure here ends on DFT's own forces (at most 0.06 eV/Å, or 0.08 in the other relaxed methods).", "definitions": "A cluster is heaped if an atom sits on top of others, or stands over 1.2 Å above one and clearly further from the slab, so an upright one counts. Any other is called flat, and can be tilted, puckered or even three-dimensional. Either may be a saddle. One under which a bond of the slab has parted counts apart, as reacted. Reactions, alloying and defects weren't searched for. But for their difference, the energies are of the lower of flat and heaped, and a positive binding is a gain.", "known_errors": "This method missed our own marks against measurements. In r²SCAN+rVV10, dimers' binding on metals had a median error of 47% (0.09 eV; always guessing the measured median gives 34%), too strong in 6 of 14, with the right sign in 10 of 11 changes over 0.1 eV. Lone atoms' binding, nearly all on metals, had a median error of 26% (0.53 eV; always guessing the measured median gives 15%), too strong in 21 of 26, with the right sign in 48 of 62 changes over 0.1 eV. Whether the flat cluster of six is the lower gave the observed wetting in 50 of 59 pairs, and wrongly said 'wets' in 9 and 'does not wet' in 0, while guessing that metals alone are wetted gets 50. No nitride, silica or passivated face was among these. A search of twice the effort from another seed, on 25 random pairs of this sort, ended over 0.1 eV lower for 8 of 129 structures and as much higher for 1 (by at most 1.2 eV, or 11% of that one's binding against free atoms). It found 6 forms that the first hadn't, and missed 3. With a denser mesh (and a metal one layer thicker) or a wider sheet, the binding per atom of 12 clusters of four against free atoms moved by at most 0.09 eV (2%). Heaped less flat moved by at most 0.11 eV (10% of its mean size), but for one case whose new search missed the lowest heap, by 2.0 eV.", "doubts": ["Some of these results are doubtful; see the notes after them."], "energies_eV": {"heaped less flat, for the whole cluster (positive if flat is lower)": {"r²SCAN+rVV10": 0.04, "PBEsol": 0.05, "rev-vdW-DF2": 0.04}, "binding per atom, against lone adatoms": {"r²SCAN+rVV10": 1.71, "PBEsol": 1.99, "rev-vdW-DF2": 1.84}, "binding of the last atom, against a lone adatom": {"r²SCAN+rVV10": 2.38, "PBEsol": 2.62, "rev-vdW-DF2": 2.33}, "binding per atom, against free atoms": {"r²SCAN+rVV10": 1.86, "PBEsol": 2.12, "rev-vdW-DF2": 2.03}}, "agreement_on_the_sign": {"heaped less flat, for the whole cluster (positive if flat is lower)": "too close to tell, as a value is within 0.05 eV of zero", "binding per atom, against lone adatoms": "all 3 methods agree"}, "reacted_over_the_lowest_intact_in_r²SCAN+rVV10_eV": -0.86, "structures_in_r²SCAN+rVV10": {"surface_cell_ang": [[11.53, 0.0], [-5.77, 9.99]], "flat": {"shape": "planar", "raised_atoms": 0, "distances_between_neighbours_ang": [2.7, 2.71, 2.86], "each_atom's_nearest_in_the_slab_ang": ["H 3.04", "H 2.97", "H 2.98"], "heights_over_the_clean_slab's_highest_atom_but_H_ang": [4.09, 3.92, 4.06], "largest_move_of_a_slab_atom_but_H_ang": 0.02, "bader_charge_e": 0.06, "atoms'_Hirshfeld_moments_muB": [-0.3, 0.6, 0.6], "moment_of_the_cell_muB": 1.0, "highest_filled_and_lowest_empty_level_on_the_mesh_from_the_vacuum_eV": [-4.75, -3.8], "binding_within_the_cluster_lifted_off_and_frozen_eV": 5.19, "binding_of_that_frozen_cluster_to_the_slab_eV": 0.38, "distance_to_its_periodic_image_ang": 8.7, "atoms_from_its_middle_ang": ["Sb 0.29 -1.50 0.07", "Sb -1.54 0.48 -0.10", "Sb 1.26 1.02 0.04"], "nearest_slab_atoms_ang": ["H -0.16 1.44 -2.55", "H 1.78 -1.97 -2.54"]}, "heaped": {"shape": "planar", "raised_atoms": 1, "distances_between_neighbours_ang": [2.7, 2.71, 2.86], "each_atom's_nearest_in_the_slab_ang": ["H 2.96", "H 2.95", "H 3.78"], "heights_over_the_clean_slab's_highest_atom_but_H_ang": [3.89, 3.89, 5.09], "largest_move_of_a_slab_atom_but_H_ang": 0.03, "bader_charge_e": 0.05, "atoms'_Hirshfeld_moments_muB": [0.6, 0.6, -0.3], "moment_of_the_cell_muB": 1.0, "highest_filled_and_lowest_empty_level_on_the_mesh_from_the_vacuum_eV": [-4.75, -3.75], "binding_within_the_cluster_lifted_off_and_frozen_eV": 5.19, "binding_of_that_frozen_cluster_to_the_slab_eV": 0.35, "distance_to_its_periodic_image_ang": 8.7, "atoms_from_its_middle_ang": ["Sb -1.30 -0.89 -0.40", "Sb 0.18 1.56 -0.40", "Sb 1.12 -0.67 0.80"], "nearest_slab_atoms_ang": ["H 0.21 -0.13 -2.82"]}, "reacted": {"shape": "planar", "distances_between_neighbours_ang": [2.81, 2.84], "each_atom's_nearest_in_the_slab_ang": ["H 1.72, Si 2.61", "H 2.82", "H 1.72, Si 2.60"], "heights_over_the_clean_slab's_highest_atom_but_H_ang": [2.61, 3.45, 2.59], "slab_bonds_parted": {"H–Si": 2}, "largest_move_of_a_slab_atom_but_H_ang": 0.04, "bader_charge_e": 0.6, "atoms'_Hirshfeld_moments_muB": [0.0, 0.8, 0.0], "moment_of_the_cell_muB": 1.0, "highest_filled_and_lowest_empty_level_on_the_mesh_from_the_vacuum_eV": [-4.92, -3.85], "distance_to_its_periodic_image_ang": 7.3, "atoms_from_its_middle_ang": ["Sb -1.44 1.66 -0.27", "Sb 1.00 0.48 0.57", "Sb 0.45 -2.14 -0.29"], "nearest_slab_atoms_ang": ["H -2.32 0.18 -0.26", "H 2.09 -2.62 -0.11", "Si 0.72 -1.85 -2.86", "Si -1.19 1.47 -2.86", "H 2.72 1.53 -1.41"]}}, "lone_adatom": {"binding_against_the_free_atom_eV": {"r²SCAN+rVV10": 0.15, "PBEsol": 0.13, "rev-vdW-DF2": 0.19}, "in_r²SCAN+rVV10": {"each_atom's_nearest_in_the_slab_ang": ["H 3.18, H 3.19, H 3.19"], "heights_over_the_clean_slab's_highest_atom_but_H_ang": [3.75], "largest_move_of_a_slab_atom_but_H_ang": 0.01, "bader_charge_e": 0.03, "atoms'_Hirshfeld_moments_muB": [2.8], "moment_of_the_cell_muB": 3.0, "highest_filled_and_lowest_empty_level_on_the_mesh_from_the_vacuum_eV": [-4.95, -3.66]}}, "free_atom's_unpaired_electrons": {"r²SCAN+rVV10": 3.0, "PBEsol": 3.0, "rev-vdW-DF2": 3.0, "HSE06+D3(BJ)": 3.0}, "clean_slab_in_r²SCAN+rVV10": {"band_edges_from_the_vacuum_on_a_3x3_mesh_through_Gamma_eV": [-4.92, -3.63]}, "other_runs": "Those of the lone adatom, the clean slab and the other references are in this pair's record of two atoms, and each smaller cluster's in its own.", "notes_on_the_results": {"doubts": ["With 1, 2 and 3 Sb a reacted structure lies lower in r²SCAN+rVV10, so the intact ones that the energies use are only metastable."]}, "run_times": ["relaxations with a learned potential, and not DFT, 4 runs (75 atoms): 1 to 14 s each on one shared H100.", "search for a cluster's structures on the learned potential PET-MAD-S v1.6.0 (75 atoms): 430 s on 8 vCPUs (AMD EPYC).", "search for a cluster's structures on the learned potential PET-OMat-S v1.0.0 (75 atoms): 252 s on 8 vCPUs (Intel Xeon).", "r²SCAN+rVV10 points of a first look at a cluster, in the DFT code, 11 runs (75 atoms): 49 to 203 s each on 8 vCPUs (AMD EPYC, AMD EPYC 9755, Intel Xeon).", "r²SCAN+rVV10 points of a first look at a cluster (first steps chosen on PET-MAD-S v1.6.0, corrected to them), in the DFT code, 4 runs (75 atoms): 67 to 149 s each on 8 vCPUs (AMD EPYC, AMD EPYC 9755).", "r²SCAN+rVV10 points of a first look at a cluster (first steps chosen on PET-OMat-S v1.0.0, corrected to them), in the DFT code, 5 runs (75 atoms): 115 to 174 s each on 8 vCPUs (AMD EPYC 9755, Intel Xeon).", "r²SCAN+rVV10 points that relax a cluster (first steps chosen on PET-OMat-S v1.0.0, corrected to them), in the DFT code (75 atoms): 223 s on 8 vCPUs (Intel Xeon).", "r²SCAN+rVV10 points that relax a cluster (first steps chosen on PET-MAD-S v1.6.0, corrected to them), in the DFT code (75 atoms): 223 s on 8 vCPUs (Intel Xeon).", "r²SCAN+rVV10 points that relax a cluster, with the search for lower states, in the DFT code, 4 runs (75 atoms): 258 to 576 s each on 16 vCPUs (AMD EPYC, AMD EPYC 9755, Intel Xeon, Intel Xeon 6975P-C).", "r²SCAN+rVV10 points that relax a cluster, with the search for lower states (first steps chosen on PET-MAD-S v1.6.0, corrected to them), in the DFT code (75 atoms): 185 s on 16 vCPUs (Intel Xeon).", "PBEsol points that relax a cluster, with the search for lower states, in the DFT code, 2 runs (75 atoms): 152 to 513 s each on 16 vCPUs (Intel Xeon).", "rev-vdW-DF2 points that relax a cluster, with the search for lower states, in the DFT code, 2 runs (75 atoms): 89 to 111 s each on 16 vCPUs (AMD EPYC).", "r²SCAN+rVV10 single points of a cluster lifted off its slab, with the search for lower states, in the DFT code, 2 runs (3 atoms): 101 to 108 s each on 8 vCPUs (AMD EPYC 9755)."]}